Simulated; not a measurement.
{"film": "amorphous In–Ga–Zn oxide (In:Ga:Zn = 3:2:1)", "defect": "an added H₂ molecule", "series": "H₂ molecules in amorphous In–Ga–Zn oxide (In:Ga:Zn = 3:2:1), from site to site", "method": "Plane-wave PAW DFT in our DFT code, at the one k-point (¼, ¼, ¼) and at the film's own fixed lattice. r²SCAN found the structures, with the middle of a smooth cutoff at 330 eV in the searches and then at 540 eV. HSE06, DD-PBE0 and HISS are single points at those structures, at 510 eV. DD-PBE0 has 1/ε∞ = 0.267 of exact exchange, by the film's calculated ε∞, and HISS is a double range-separated hybrid. An even number of electrons was relaxed without spin, and then tested for a lower magnetic state in r²SCAN, but in the hybrids only at saddles with a narrow gap. \"HSE06, relaxed\" is no single point, but has each structure converged again in HSE06. At each charge DFT relaxed starting structures about the site, and for a full shell that stayed there a learned potential proposed more. The lowest form at the site was taken, which needn't be the lowest in the cell. Where hops were searched, it then settled, step by step, into any lower minimum that it reaches with its electrons kept, either over less than 0.2 eV or, if that minimum is no hop away, by a way no higher than its lowest hop. Values are for the settled form unless they say otherwise. Only intact H₂ was searched, and a split pair may lie lower. Its turning is treated as a harmonic vibration, which is crude in a wide void. A hop moves an O or H by over 1.5 Å to another site, or changes what an H is bonded to. It keeps any trapped electrons at every minimum and saddle on its way, and in r²SCAN has a barrier back of at least 0.15 eV. Its barrier is r²SCAN's highest saddle over the start, with no zero-point energy or correction for images. Where it has several, those within 0.1 eV of that one were tested too, and some lower ones, as where its prefactor is large. Its rate adds the waiting time over any of them that lengthens the wait by a quarter or more in some method. An untested one may still be the slowest. A rate is along that one way, and counts no time in any minimum but the start. A hop's end may fall further. A single hop may be undone, so these aren't the activation energies of diffusion. Climbing-image nudged elastic bands (NEBs) ran towards the likeliest neighbouring minima. A saddle was sought at each hump, and any that converged was relaxed down both sides, until saddles, or NEBs with no hump, joined the two ends, or a few rounds had run. The lowest hops found are given, with each sort of end in turn. Rates are from harmonic transition-state theory with quantum modes and no thermal expansion, times Skodje and Truhlar's tunnelling factor for a parabolic barrier. A prefactor is one saddle's rate divided by exp(−barrier/kT), so it includes the zero-point energy, which the barrier leaves out. Every method's rate has r²SCAN's prefactor, in which any other mode within 15 cm⁻¹ of zero counts as 15. The modes are the whole cell's, at the lower cutoff. Structures and charges are r²SCAN's. In, Ga and Zn count as bonded to O within 2.65, 2.35 and 2.5 Å, and to H within 2.45, 2.2 and 2.25. A bond to O is broken or made if it passes that by 0.15 Å on both sides. Coordinates are in Å from the O, the vacant site, the H or the middle of two H.", "film's_making": "The film is modelled by 8 cubic, periodic and stoichiometric cells of 174 atoms, with no surface and no hydrogen of their own. A learned potential cooled each from a melt, at 10 K/ps from 1,900 to 700 K, at no pressure. r²SCAN relaxed the cells to zero pressure, though a cube keeps a shear stress of about 1 GPa, and aged them: it put a vacancy (neutral, and +2) or a proton at each O, or a hydride beside each metal atom, relaxed, undid that and relaxed again, and kept any form that was over 0.04 eV lower with no O–O or metal–metal bond. A wider search can still find lower ones. A sputtered or ALD film isn't made so, and its structure may differ.", "known_errors": "At 34 sites r²SCAN's search was repeated with twice the effort and another seed. Of their 50 lowest barriers, 37 stayed within 0.05 eV. The rest moved by a median of 24%, and three several-fold, mostly as the defect began in another form. At the full cutoff and with opposite finite differences, 12 hops' r²SCAN prefactors moved by 0.08 of a decade (root mean square; 20%), but the harmonic approximation itself wasn't tested. Converged again in cells eight times as large, in r²SCAN at the lower cutoff, 61 barriers moved by 0.10 eV (root mean square; 12% of their mean), and most where the defect rearranges the film widely. Nine more had saddles whose filled level lay over r²SCAN's conduction edge or within 0.3 eV of it, and at least four of those ionised. Even with their electrons kept at the defect, the nine fell by 25% on average (17% in HSE06 at those structures), and two by over 75%. At the same structures, 31 r²SCAN barriers differed in VASP by 0.05 eV (root mean square; 6%). Against the RPA at the same structures, 36 barriers of defects with H were on average 12% lower in r²SCAN, and 7 to 8% in HSE06 and DD-PBE0, while HISS's scattered by 12%. For 24 of bare vacancies, the root mean square difference was 5% in HSE06 and DD-PBE0, 10% in r²SCAN and 14% in HISS.", "lab_check": "We found no measured barrier or rate that is known to be this defect's, so these values are unchecked. Models of films' anneals and transistors' drift that were built on like calculations have missed their tests against measurements.", "cell": {"atoms": "In36 Ga24 Zn12 O102", "side_Å": 13.03, "film's_density_g/cm³": 6.15}, "site": "cell 4, site 107, an O that was chosen beside its cell's widest void", "charges": [{"charge": "0", "start": {"hydrogen_is": "H₂", "hydrogen": [{"nearest_O_Å": 2.514, "other_H_Å": 0.751, "Bader_charge_e": -0.03}, {"nearest_O_Å": 2.388, "other_H_Å": 0.751, "Bader_charge_e": 0.02}]}, "search": "33 relaxations at neighbouring places, 32 NEBs and 33 saddles", "hops": [{"hop": "from H₂ to one H on metal and a hydroxyl", "saddles_on_the_way": 1, "H_moves_Å": [1.9, 0.93], "film's_change": {"furthest_move": "In by 1.00 Å", "move_over_0.5_Å": "1 In and 1 O", "bonds_broken": "2 In–O", "bonds_made": "1 In–O"}, "saddle": {"its_unstable_mode_moves_most": "H", "hydrogen": [{"nearest_O_Å": 1.308, "next_O_Å": 2.46, "between_those_O_Å": 2.76, "nearest_O's_metals": "Ga at 1.89 Å (4 O), Ga at 1.96 Å (4 O), In at 2.19 Å (6 O)", "other_H_Å": 0.944, "Bader_charge_e": 0.4}, {"nearest_O_Å": 2.243, "its_metals": "Ga at 1.80 Å (5 O)", "other_H_Å": 0.944, "Bader_charge_e": -0.4}], "atoms_within_3.5_Å_of_the_moving_H_xyz": "H 0.00 0.00 0.00; H 0.87 -0.24 -0.28; O -1.23 0.40 0.17; Ga 2.13 0.93 0.26; Ga -1.77 0.02 -1.61; O 0.70 1.66 1.67; Ga -0.97 2.11 1.08; O -0.60 -1.30 2.43; O -0.65 1.09 -2.64; O -1.71 -1.78 -1.59; O 1.76 2.35 -0.97; In -2.64 -0.38 1.65; O 2.62 -0.33 1.71; In 1.09 0.01 3.13; O 0.53 -3.40 -0.42", "imaginary_wavenumber_cm⁻¹": 699}, "end": {"hydrogen_is": "one H on metal and a hydroxyl", "hydrogen": [{"nearest_O_Å": 0.992, "next_O_Å": 2.44, "between_those_O_Å": 2.76, "nearest_O's_metals": "Ga at 1.96 Å (4 O), Ga at 2.05 Å (4 O), In at 2.23 Å (6 O)", "other_H_Å": 1.543, "Bader_charge_e": 0.59}, {"nearest_O_Å": 2.453, "its_metals": "Ga at 1.62 Å (5 O)", "other_H_Å": 1.543, "Bader_charge_e": -0.47}]}, "end_over_the_start_eV": {"r²SCAN": 0.27, "HSE06": 0.13, "DD-PBE0": 0.12, "HISS": 0.08, "HSE06, relaxed": 0.12}, "barrier_eV": {"r²SCAN": 0.53, "HSE06": 0.47, "DD-PBE0": 0.47, "HISS": 0.49, "HSE06, relaxed": 0.48}, "barrier's_range_across_methods": {"eV": 0.07, "percent_of_their_mean": 14}, "zero-point_change_eV": 0.02, "rates": {"100 °C": {"prefactor_THz": 2.5, "log10_of_the_rate_per_second": {"r²SCAN": 5.2, "HSE06": 6.1, "DD-PBE0": 6.0, "HISS": 5.8, "HSE06, relaxed": 5.9}, "range_in_decades": 0.9, "H's_rate_over_D's": 2.2}, "250 °C": {"prefactor_THz": 1.7, "log10_of_the_rate_per_second": {"r²SCAN": 7.1, "HSE06": 7.7, "DD-PBE0": 7.7, "HISS": 7.6, "HSE06, relaxed": 7.6}, "range_in_decades": 0.6, "H's_rate_over_D's": 2.0}, "400 °C": {"prefactor_THz": 1.3, "log10_of_the_rate_per_second": {"r²SCAN": 8.1, "HSE06": 8.6, "DD-PBE0": 8.6, "HISS": 8.5, "HSE06, relaxed": 8.5}, "range_in_decades": 0.5, "H's_rate_over_D's": 1.9}}}, {"hop": "from H₂ to one H on metal and a hydroxyl", "saddles_on_the_way": 1, "H_moves_Å": [1.51, 0.85], "film's_change": {"furthest_move": "Zn by 0.68 Å", "move_over_0.5_Å": "1 Zn", "bonds_broken": "1 Zn–O", "bonds_made": "1 Zn–O"}, "saddle": {"its_unstable_mode_moves_most": "H", "hydrogen": [{"nearest_O_Å": 1.224, "next_O_Å": 2.38, "between_those_O_Å": 2.78, "nearest_O's_metals": "Ga at 1.86 Å (5 O), In at 2.26 Å (6 O), In at 2.27 Å (6 O)", "other_H_Å": 1.035, "Bader_charge_e": 0.42}, {"nearest_O_Å": 2.244, "its_metals": "In at 2.11 Å (5 O)", "other_H_Å": 1.035, "Bader_charge_e": -0.45}], "atoms_within_3.5_Å_of_the_moving_H_xyz": "H 0.00 0.00 0.00; H -0.12 -1.03 -0.07; O 0.25 1.15 0.33; Ga 1.03 0.50 1.89; O -1.93 0.54 -1.28; O 1.46 0.09 -2.03; O 2.38 -0.56 0.76; In 1.69 -1.80 -0.85; Zn -0.38 0.31 -2.59; In -1.36 2.52 -0.48; In 1.78 2.03 -1.10; Ga -2.90 -0.57 -0.13; O -2.54 -0.24 1.64; O -0.12 2.35 -2.12; O -0.48 1.03 3.12", "imaginary_wavenumber_cm⁻¹": 990}, "end": {"hydrogen_is": "one H on metal and a hydroxyl", "hydrogen": [{"nearest_O_Å": 0.987, "next_O_Å": 2.21, "between_those_O_Å": 2.77, "nearest_O's_metals": "Ga at 1.90 Å (5 O), In at 2.32 Å (6 O), In at 2.32 Å (6 O)", "other_H_Å": 1.717, "Bader_charge_e": 0.58}, {"nearest_O_Å": 2.596, "its_metals": "In at 1.92 Å (5 O)", "other_H_Å": 1.717, "Bader_charge_e": -0.5}]}, "end_over_the_start_eV": {"r²SCAN": 0.54, "HSE06": 0.46, "DD-PBE0": 0.45, "HISS": 0.52, "HSE06, relaxed": 0.48}, "barrier_eV": {"r²SCAN": 0.73, "HSE06": 0.73, "DD-PBE0": 0.74, "HISS": 0.85, "HSE06, relaxed": 0.76}, "barrier's_range_across_methods": {"eV": 0.13, "percent_of_their_mean": 17}, "zero-point_change_eV": -0.04, "rates": {"100 °C": {"prefactor_THz": 7.2, "log10_of_the_rate_per_second": {"r²SCAN": 3.0, "HSE06": 3.0, "DD-PBE0": 2.8, "HISS": 1.3, "HSE06, relaxed": 2.6}, "range_in_decades": 1.7, "H's_rate_over_D's": 3.5}, "250 °C": {"prefactor_THz": 2.8, "log10_of_the_rate_per_second": {"r²SCAN": 5.4, "HSE06": 5.4, "DD-PBE0": 5.3, "HISS": 4.2, "HSE06, relaxed": 5.1}, "range_in_decades": 1.2, "H's_rate_over_D's": 2.7}, "400 °C": {"prefactor_THz": 1.6, "log10_of_the_rate_per_second": {"r²SCAN": 6.8, "HSE06": 6.7, "DD-PBE0": 6.6, "HISS": 5.8, "HSE06, relaxed": 6.5}, "range_in_decades": 0.9, "H's_rate_over_D's": 2.3}}}, {"hop": "H₂ moves to another place", "saddles_on_the_way": 1, "H_moves_Å": [6.01, 5.89], "film's_change": {"furthest_move": "Zn by 0.55 Å", "move_over_0.5_Å": "1 Zn", "bonds_broken": "1 Zn–O"}, "saddle": {"its_unstable_mode_moves_most": "H", "hydrogen": [{"nearest_O_Å": 2.181, "its_metals": "In at 2.29 Å (4 O)", "other_H_Å": 0.751, "Bader_charge_e": -0.03}, {"nearest_O_Å": 2.013, "its_metals": "In at 2.22 Å (4 O)", "other_H_Å": 0.751, "Bader_charge_e": 0.02}], "atoms_within_3.5_Å_of_the_moving_H_xyz": "H 0.00 0.00 0.00; H 0.36 -0.53 0.39; O 1.34 1.58 0.67; In -1.63 -1.52 0.51; O -0.91 -1.81 -1.44; O -2.01 0.40 1.42; O 0.90 -2.47 0.52; In -0.25 1.71 2.09; In 2.81 0.21 -0.27; O 2.00 -1.03 -1.79; Ga 0.84 -2.42 -1.36; Ga 0.87 2.93 -0.65; O 2.19 1.73 -1.77; O -0.64 3.36 0.63; O 0.79 0.29 3.37"}, "end": {"hydrogen_is": "H₂", "hydrogen": [{"nearest_O_Å": 2.241, "its_metals": "Zn at 2.14 Å (3 O)", "other_H_Å": 0.754, "Bader_charge_e": -0.01}, {"nearest_O_Å": 2.089, "its_metals": "Zn at 2.14 Å (3 O)", "other_H_Å": 0.754, "Bader_charge_e": 0.01}]}, "end_over_the_start_eV": {"r²SCAN": 0.35, "HSE06": 0.26, "DD-PBE0": 0.24, "HISS": 0.12, "HSE06, relaxed": 0.29}, "barrier_eV": {"r²SCAN": 0.77, "HSE06": 0.7, "DD-PBE0": 0.69, "HISS": 0.64, "HSE06, relaxed": 0.69}, "barrier's_range_across_methods": {"eV": 0.13, "percent_of_their_mean": 18}, "notes": ["It has no rates, as the start or the saddle has another imaginary mode, or the saddle none."]}]}], "note_on_the_runs": "A run of rough relaxations has up to four, with the time of all and the steps of the longest.", "run_times": ["rough r²SCAN relaxations of a search, in our DFT code, 9 runs (176 atoms): 77 to 612 s each on 8 vCPUs (AMD EPYC).", "rough r²SCAN bands, with their saddles and descents, in our DFT code, 32 runs (176 atoms): 96 to 2,808 s each on 8 vCPUs (AMD EPYC, Intel Xeon).", "r²SCAN saddle search and single point, in our DFT code, 3 runs (176 atoms): 212 to 652 s each on 8 vCPUs (AMD EPYC, Intel Xeon).", "single points in HSE06, DD-PBE0, HISS, with the search for lower states, in our DFT code, 4 runs (176 atoms): 718 to 2,343 s each on 16 vCPUs (AMD EPYC, Intel Xeon).", "HSE06 saddle search and single point, in our DFT code, 2 runs (176 atoms): 899 to 1,864 s each on 16 vCPUs (AMD EPYC, Intel Xeon).", "r²SCAN relaxation and single point, in our DFT code, 3 runs (176 atoms): 213 to 1,117 s each on 8 vCPUs (AMD EPYC, Intel Xeon).", "HSE06 relaxation and single point, in our DFT code, 2 runs (176 atoms): 670 to 1,419 s each on 16 vCPUs (Intel Xeon).", "the whole cell's rough r²SCAN force constants, by finite differences, in our DFT code, 3 runs (176 atoms): 14,010 to 26,340 s each on 4 vCPUs (AMD EPYC, Intel Xeon).", "the whole cell's rough r²SCAN force constants, by finite differences, in our DFT code (176 atoms): 4,768 s on 16 vCPUs (AMD EPYC).", "single points in HSE06, DD-PBE0, HISS, with the search for lower states, in our DFT code, 2 runs (176 atoms): 40 to 43 s each on one H100.", "HSE06 relaxation and single point, in our DFT code (176 atoms): 24 s on one H100.", "HSE06 saddle search and single point, in our DFT code (176 atoms): 44 s on one H100."]}